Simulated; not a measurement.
{"series": "O replaced by S (1/4 for each (1×1) cell), on bare (001) faces of the class: oxide", "what_changes": "the material, and with it the slab's cell and thickness", "about": "These values are gathered from the members' own records, and the series may have further members that aren't given here. A pair of members is compared in the methods that have both. The methods disagree on it if two put it in opposite orders, each by more than any stated margin, and it's otherwise too close to tell if one is within that margin. Signs are counted likewise. A percentage is null where the mean size is within the margin. Agreement between methods doesn't show that they're right.", "quantities": [{"quantity": "the mean energy of O(surface) + H₂S(g) → S(surface) + H₂O(g), in eV", "methods_and_checks": ["r²SCAN+rVV10, on the lowest structures that a search on learned potentials and DFT's relaxations found. A mean or a change counts from the starting surface. RPBE, rev-vdW-DF2 and HSE06 are single points on the r²SCAN+rVV10 structures and lattice, and of those only rev-vdW-DF2 has dispersion. The cell keeps the untreated lattice, so a modified layer can be strained. Energies have no zero-point, thermal or spin–orbit terms, and none is a barrier. These values haven't been checked against measurements. The starting surface is a rearranged form, which a search with nothing added found below the surface as it was first made."], "members": [{"member": "a rearranged form of bare monoclinic HfO₂(001), at 0.9 per nm²", "note": "The added atoms lie on the surface, and break none of its back bonds.", "r²SCAN+rVV10": -0.37, "RPBE": -0.13, "rev-vdW-DF2": -0.28, "HSE06": -0.3}, {"member": "a rearranged form of bare monoclinic ZrO₂(001), at 0.9 per nm²", "note": "The added atoms lie on the surface, and break none of its back bonds.", "r²SCAN+rVV10": -0.37, "RPBE": -0.08, "rev-vdW-DF2": -0.26, "HSE06": -0.25}], "agreement": {"margin": 0.03, "all methods": {"on_each_member's_sign": {"agree": 2, "disagree": 0}, "on_each_pair's_order": {"agree": 0, "disagree": 0, "too_close_to_tell": 1}}, "RPBE against r²SCAN+rVV10": {"on_each_member's_sign": {"agree": 2, "disagree": 0}, "on_each_pair's_order": {"agree": 0, "disagree": 0, "too_close_to_tell": 1}, "mean_difference": 0.265, "mean_absolute_difference_as_percent_of_the_mean_size": 71.6, "mean_absolute_difference_in_changes_between_members_as_percent_of_their_mean_size": null}, "rev-vdW-DF2 against r²SCAN+rVV10": {"on_each_member's_sign": {"agree": 2, "disagree": 0}, "on_each_pair's_order": {"agree": 0, "disagree": 0, "too_close_to_tell": 1}, "mean_difference": 0.1, "mean_absolute_difference_as_percent_of_the_mean_size": 27.0, "mean_absolute_difference_in_changes_between_members_as_percent_of_their_mean_size": null}, "HSE06 against r²SCAN+rVV10": {"on_each_member's_sign": {"agree": 2, "disagree": 0}, "on_each_pair's_order": {"agree": 0, "disagree": 0, "too_close_to_tell": 1}, "mean_difference": 0.095, "mean_absolute_difference_as_percent_of_the_mean_size": 25.7, "mean_absolute_difference_in_changes_between_members_as_percent_of_their_mean_size": null}}}, {"quantity": "the rise of the vacuum level over the slab's inside, in eV", "methods_and_checks": ["r²SCAN+rVV10, on the lowest structures that a search on learned potentials and DFT's relaxations found. A mean or a change counts from the starting surface. RPBE, rev-vdW-DF2 and HSE06 are single points on the r²SCAN+rVV10 structures and lattice, and of those only rev-vdW-DF2 has dispersion. The cell keeps the untreated lattice, so a modified layer can be strained. Energies have no zero-point, thermal or spin–orbit terms, and none is a barrier. These values haven't been checked against measurements. The starting surface is a rearranged form, which a search with nothing added found below the surface as it was first made."], "members": [{"member": "a rearranged form of bare monoclinic HfO₂(001), at 0.9 per nm²", "r²SCAN+rVV10": 0.13, "RPBE": 0.14, "rev-vdW-DF2": 0.12, "HSE06": 0.12}, {"member": "a rearranged form of bare monoclinic ZrO₂(001), at 0.9 per nm²", "r²SCAN+rVV10": 0.11, "RPBE": 0.12, "rev-vdW-DF2": 0.1, "HSE06": 0.1}], "agreement": {"margin": 0.03, "all methods": {"on_each_member's_sign": {"agree": 2, "disagree": 0}, "on_each_pair's_order": {"agree": 0, "disagree": 0, "too_close_to_tell": 1}}, "RPBE against r²SCAN+rVV10": {"on_each_member's_sign": {"agree": 2, "disagree": 0}, "on_each_pair's_order": {"agree": 0, "disagree": 0, "too_close_to_tell": 1}, "mean_difference": 0.01, "mean_absolute_difference_as_percent_of_the_mean_size": 8.3, "mean_absolute_difference_in_changes_between_members_as_percent_of_their_mean_size": null}, "rev-vdW-DF2 against r²SCAN+rVV10": {"on_each_member's_sign": {"agree": 2, "disagree": 0}, "on_each_pair's_order": {"agree": 0, "disagree": 0, "too_close_to_tell": 1}, "mean_difference": -0.01, "mean_absolute_difference_as_percent_of_the_mean_size": 8.3, "mean_absolute_difference_in_changes_between_members_as_percent_of_their_mean_size": null}, "HSE06 against r²SCAN+rVV10": {"on_each_member's_sign": {"agree": 2, "disagree": 0}, "on_each_pair's_order": {"agree": 0, "disagree": 0, "too_close_to_tell": 1}, "mean_difference": -0.01, "mean_absolute_difference_as_percent_of_the_mean_size": 8.3, "mean_absolute_difference_in_changes_between_members_as_percent_of_their_mean_size": null}}}]}